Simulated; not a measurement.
{"formula": "Y6SeO12", "space_group": "R-3", "property": "elastic stiffness", "method": {"name": "r²SCAN, from the stresses under strains of about 1% with the atoms relaxed, at 0 K", "program": "dft", "known_error": "In our tests of r²SCAN on semiconductors and insulators without moments, the bulk modulus was typically 6% from the measured one (167 crystals), and the shear modulus 4%, mostly too high (57)."}, "notes": ["The constants are the independent ones, in Voigt's notation, with x along a and y in the plane of a and b.", "The first three moduli are a polycrystal's, as Hill's means of Reuss's and Voigt's bounds, and they give the sound speeds and the Debye temperature. The hydrostatic bulk modulus is a single crystal's, in the limit of zero pressure. The minimum conductivity is Cahill's estimate of what vibrations alone would carry in the same solid fully disordered, at high temperature, and isn't the crystal's.", "An elastically stable crystal can still have unstable vibrations.", "The remaining notes are on the crystal's structure and ground state.", "The gap in r²SCAN is typically 20 to 30% too narrow, by our tests."], "values": {"bulk_modulus_GPa": 156, "shear_modulus_GPa": 74.2, "young_modulus_GPa": 192, "poisson_ratio": 0.29, "elastically_stable": true, "elastic_constants_GPa": {"C11": 255, "C12": 123, "C13": 99.3, "C33": 251, "C44": 80.2, "C14": -4.9, "C15": 2.6}, "density_g_per_cm3": 5.33, "hydrostatic_bulk_modulus_GPa": 156, "bulk_modulus_bounds_GPa": [156, 156], "shear_modulus_bounds_GPa": [73.6, 74.7], "universal_anisotropy_index": 0.07, "bulk_over_shear_modulus": 2.1, "young_moduli_along_x_y_z_GPa": [183, 183, 199], "linear_compressibilities_along_x_y_z_per_TPa": [2.02, 2.02, 2.38], "longitudinal_sound_speed_km_per_s": 6.91, "transverse_sound_speed_km_per_s": 3.73, "mean_sound_speed_km_per_s": 4.16, "debye_temperature_K": 525, "minimum_lattice_thermal_conductivity_W_per_m_K": 1.4}, "structure": {"cell": {"a": 9.664, "c": 9.29}, "sites": [["Y", "18f", 0.045, 0.2554, 0.6456], ["Se", "3a", 0, 0, 0], ["O", "18f", 0.0337, 0.2266, 0.4033], ["O", "18f", 0.0436, 0.1772, 0.8925]], "relaxed_in": "r²SCAN", "starting_structure": "a guess, made by putting other elements into another crystal's structure, and relaxing or resizing it with learned potentials"}, "ground_state": {"method": "r²SCAN", "program": "dft", "energy_above_hull_meV_per_atom": 8, "magnetic_order": "none"}, "run_times": {"this_property": ["r²SCAN relaxation in a fixed cell for the elastic constants, 5 runs (19 atoms, 100 k-points): from 6 s (1 step) to 31 s (5 steps) on 16 vCPUs, summing to 99 s."]}}